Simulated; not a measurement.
{"series": "Diffusion of O as an interstitial along grain boundaries of MoSi2 (C11b)", "what_changes": "the boundary", "about": "These values are gathered from the members' own records, and the series may have further members that aren't given here. A pair of members is compared in the methods that have both. The methods disagree on it if two put it in opposite orders, each by more than any stated margin, and it's otherwise too close to tell if one is within that margin. Signs are counted likewise. A percentage is null where the mean size is within the margin. Agreement between methods doesn't show that they're right.", "quantities": [{"quantity": "migration barrier in the easiest direction, in eV", "methods_and_checks": ["r²SCAN forms and saddles in the DFT code, from a learned potential's search, with the other methods as single points on those structures, scaled to their own lattices. They're at 0 K, with one defect in a small periodic cell. Each migration barrier counts from the lowest state in its own cell, so a boundary that binds the mover can have a higher one than the crystal and still carry more. A migration barrier leaves out the cost of forming the defect. Antisites weren't sought beside a guest, while one of the host's own defects stands for any small group that was found with that atom less or more. Too few measurements could be compared to pass or fail our migration barriers in conducting compounds. The mean error of r²SCAN was 1.56 eV for 3 loosely measured activation energies of guests in films of TiN (205% of their size, with all of ours too high). Such measurements disagree widely, and a film may have open gaps between its grains."], "members": [{"member": "(103)[010] symmetric tilt boundary", "r²SCAN": 0.65, "PBEsol": 0.57, "RPBE": 0.54}, {"member": "(211) twin boundary", "r²SCAN": 1.11, "PBEsol": 1.09, "RPBE": 1.01}, {"member": "(112)[1-10] symmetric tilt boundary", "note": "For O as an interstitial, at the boundary: its lowest form also has Si of the clean cell over 0.7 Å from any site, as when the guest pushes an atom aside or takes its place. Its routes don't pass that form, so its barriers assume equilibrium between the forms, and leaving it may take more.", "r²SCAN": 0.9, "PBEsol": 0.88, "RPBE": 0.82}, {"member": "(114)[1-10] symmetric tilt boundary", "r²SCAN": 1.69, "PBEsol": 1.59, "RPBE": 1.58}], "agreement": {"margin": 0.05, "all methods": {"on_each_member's_sign": {"agree": 4, "disagree": 0}, "on_each_pair's_order": {"agree": 6, "disagree": 0}}, "PBEsol against r²SCAN": {"on_each_member's_sign": {"agree": 4, "disagree": 0}, "on_each_pair's_order": {"agree": 6, "disagree": 0}, "mean_difference": -0.055, "mean_absolute_difference_as_percent_of_the_mean_size": 5.1, "mean_absolute_difference_in_changes_between_members_as_percent_of_their_mean_size": 9.0}, "RPBE against r²SCAN": {"on_each_member's_sign": {"agree": 4, "disagree": 0}, "on_each_pair's_order": {"agree": 6, "disagree": 0}, "mean_difference": -0.1, "mean_absolute_difference_as_percent_of_the_mean_size": 9.2, "mean_absolute_difference_in_changes_between_members_as_percent_of_their_mean_size": 3.0}}}, {"quantity": "segregation energy of the lowest state, in eV (negative where it's bound)", "methods_and_checks": ["r²SCAN forms and saddles in the DFT code, from a learned potential's search, with the other methods as single points on those structures, scaled to their own lattices. They're at 0 K, with one defect in a small periodic cell. Each migration barrier counts from the lowest state in its own cell, so a boundary that binds the mover can have a higher one than the crystal and still carry more. A migration barrier leaves out the cost of forming the defect. Antisites weren't sought beside a guest, while one of the host's own defects stands for any small group that was found with that atom less or more. Too few measurements could be compared to pass or fail our migration barriers in conducting compounds. The mean error of r²SCAN was 1.56 eV for 3 loosely measured activation energies of guests in films of TiN (205% of their size, with all of ours too high). Such measurements disagree widely, and a film may have open gaps between its grains. The perfect crystal's energy, from which a segregation energy counts, is corrected to a cell of 432 sites, by a method's own change there, or else by that of r²SCAN (or RPBE, for RPBE+D4). In MoSi2 and WSi2 a defect's energy can converge slowly with the cell's size. So a weak binding's sign may differ at a lower coverage. "], "members": [{"member": "(103)[010] symmetric tilt boundary", "r²SCAN": -1.27, "PBEsol": -1.09, "RPBE": -1.09}, {"member": "(211) twin boundary", "r²SCAN": -2.15, "PBEsol": -1.87, "RPBE": -1.91}, {"member": "(112)[1-10] symmetric tilt boundary", "note": "For O as an interstitial, at the boundary: its lowest form also has Si of the clean cell over 0.7 Å from any site, as when the guest pushes an atom aside or takes its place. Its routes don't pass that form, so its barriers assume equilibrium between the forms, and leaving it may take more.", "r²SCAN": -1.94, "PBEsol": -1.81, "RPBE": -1.76}, {"member": "(114)[1-10] symmetric tilt boundary", "r²SCAN": -2.77, "PBEsol": -2.48, "RPBE": -2.51}], "agreement": {"margin": 0.05, "all methods": {"on_each_member's_sign": {"agree": 4, "disagree": 0}, "on_each_pair's_order": {"agree": 6, "disagree": 0}}, "PBEsol against r²SCAN": {"on_each_member's_sign": {"agree": 4, "disagree": 0}, "on_each_pair's_order": {"agree": 6, "disagree": 0}, "mean_difference": 0.22, "mean_absolute_difference_as_percent_of_the_mean_size": 10.8, "mean_absolute_difference_in_changes_between_members_as_percent_of_their_mean_size": 12.3}, "RPBE against r²SCAN": {"on_each_member's_sign": {"agree": 4, "disagree": 0}, "on_each_pair's_order": {"agree": 6, "disagree": 0}, "mean_difference": 0.215, "mean_absolute_difference_as_percent_of_the_mean_size": 10.6, "mean_absolute_difference_in_changes_between_members_as_percent_of_their_mean_size": 6.4}}}, {"quantity": "migration barrier in the easiest direction less the perfect crystal's, in eV", "methods_and_checks": ["r²SCAN forms and saddles in the DFT code, from a learned potential's search, with the other methods as single points on those structures, scaled to their own lattices. They're at 0 K, with one defect in a small periodic cell. Each migration barrier counts from the lowest state in its own cell, so a boundary that binds the mover can have a higher one than the crystal and still carry more. A migration barrier leaves out the cost of forming the defect. Antisites weren't sought beside a guest, while one of the host's own defects stands for any small group that was found with that atom less or more. Too few measurements could be compared to pass or fail our migration barriers in conducting compounds. The mean error of r²SCAN was 1.56 eV for 3 loosely measured activation energies of guests in films of TiN (205% of their size, with all of ours too high). Such measurements disagree widely, and a film may have open gaps between its grains."], "members": [{"member": "(103)[010] symmetric tilt boundary", "r²SCAN": -0.21, "PBEsol": -0.3, "RPBE": -0.27}, {"member": "(211) twin boundary", "r²SCAN": 0.25, "PBEsol": 0.21, "RPBE": 0.2}, {"member": "(112)[1-10] symmetric tilt boundary", "note": "For O as an interstitial, at the boundary: its lowest form also has Si of the clean cell over 0.7 Å from any site, as when the guest pushes an atom aside or takes its place. Its routes don't pass that form, so its barriers assume equilibrium between the forms, and leaving it may take more.", "r²SCAN": 0.04, "PBEsol": 0.01, "RPBE": 0.0}, {"member": "(114)[1-10] symmetric tilt boundary", "r²SCAN": 0.83, "PBEsol": 0.72, "RPBE": 0.77}], "agreement": {"margin": 0.05, "all methods": {"on_each_member's_sign": {"agree": 3, "disagree": 0, "too_close_to_tell": 1}, "on_each_pair's_order": {"agree": 6, "disagree": 0}}, "PBEsol against r²SCAN": {"on_each_member's_sign": {"agree": 3, "disagree": 0, "too_close_to_tell": 1}, "on_each_pair's_order": {"agree": 6, "disagree": 0}, "mean_difference": -0.0675, "mean_absolute_difference_as_percent_of_the_mean_size": 20.3, "mean_absolute_difference_in_changes_between_members_as_percent_of_their_mean_size": 8.7}, "RPBE against r²SCAN": {"on_each_member's_sign": {"agree": 3, "disagree": 0, "too_close_to_tell": 1}, "on_each_pair's_order": {"agree": 6, "disagree": 0}, "mean_difference": -0.0525, "mean_absolute_difference_as_percent_of_the_mean_size": 15.8, "mean_absolute_difference_in_changes_between_members_as_percent_of_their_mean_size": 2.1}}}, {"quantity": "activation energy of that mover's dilute flux in the easiest direction less the perfect crystal's, in eV (with the segregation energy counted)", "methods_and_checks": ["r²SCAN forms and saddles in the DFT code, from a learned potential's search, with the other methods as single points on those structures, scaled to their own lattices. They're at 0 K, with one defect in a small periodic cell. Each migration barrier counts from the lowest state in its own cell, so a boundary that binds the mover can have a higher one than the crystal and still carry more. A migration barrier leaves out the cost of forming the defect. Antisites weren't sought beside a guest, while one of the host's own defects stands for any small group that was found with that atom less or more. Too few measurements could be compared to pass or fail our migration barriers in conducting compounds. The mean error of r²SCAN was 1.56 eV for 3 loosely measured activation energies of guests in films of TiN (205% of their size, with all of ours too high). Such measurements disagree widely, and a film may have open gaps between its grains. The perfect crystal's energy, from which a segregation energy counts, is corrected to a cell of 432 sites, by a method's own change there, or else by that of r²SCAN (or RPBE, for RPBE+D4). In MoSi2 and WSi2 a defect's energy can converge slowly with the cell's size. So a weak binding's sign may differ at a lower coverage. "], "members": [{"member": "(103)[010] symmetric tilt boundary", "r²SCAN": -1.47, "PBEsol": -1.39, "RPBE": -1.36}, {"member": "(211) twin boundary", "r²SCAN": -1.9, "PBEsol": -1.66, "RPBE": -1.71}, {"member": "(112)[1-10] symmetric tilt boundary", "note": "For O as an interstitial, at the boundary: its lowest form also has Si of the clean cell over 0.7 Å from any site, as when the guest pushes an atom aside or takes its place. Its routes don't pass that form, so its barriers assume equilibrium between the forms, and leaving it may take more.", "r²SCAN": -1.9, "PBEsol": -1.8, "RPBE": -1.76}, {"member": "(114)[1-10] symmetric tilt boundary", "r²SCAN": -1.94, "PBEsol": -1.76, "RPBE": -1.74}], "agreement": {"margin": 0.05, "all methods": {"on_each_member's_sign": {"agree": 4, "disagree": 0}, "on_each_pair's_order": {"agree": 3, "disagree": 0, "too_close_to_tell": 3}}, "PBEsol against r²SCAN": {"on_each_member's_sign": {"agree": 4, "disagree": 0}, "on_each_pair's_order": {"agree": 3, "disagree": 0, "too_close_to_tell": 3}, "mean_difference": 0.15, "mean_absolute_difference_as_percent_of_the_mean_size": 8.3, "mean_absolute_difference_in_changes_between_members_as_percent_of_their_mean_size": 39.7}, "RPBE against r²SCAN": {"on_each_member's_sign": {"agree": 4, "disagree": 0}, "on_each_pair's_order": {"agree": 3, "disagree": 0, "too_close_to_tell": 3}, "mean_difference": 0.16, "mean_absolute_difference_as_percent_of_the_mean_size": 8.9, "mean_absolute_difference_in_changes_between_members_as_percent_of_their_mean_size": 22.7}}}]}